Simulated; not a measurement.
{"title": "B dissolved in Mo₂C, between its sites and at its vacancies", "series": ["B in conducting carbides, at vacancies", "B in conducting carbides, between the sites", "Light impurities in Mo₂C, at C vacancies", "Light impurities in Mo₂C, at Mo vacancies", "Light impurities in Mo₂C, between the sites"], "method": "Plane-wave PAW DFT in VASP 6.6.1, in a neutral periodic cell of the ideal crystal, of fixed size, with no spin–orbit coupling. The supercells have no spin, though PBEsol tested the guest's main structures for a moment. The learned potentials PET-OMat-S 1.0 and PET-MAD-S 1.6 proposed structures and shaped the optimiser's steps, and give none of the values. r²SCAN relaxed them with quicker settings: a coarse 2×2×2 k-mesh, a smearing of 0.2 eV, a cutoff of 400 eV, and softer PAW datasets, some with fewer semicore shells. Those also gave the guest's force constants, by central differences with the host held still. Its final energies are single points at 500 eV, with the recommended or harder datasets, on a 5×5×4 mesh in the coarse mesh's density (Harris's energy), extrapolated from a smearing of 0.1 eV to none. For those each structure was given any symmetry that it had within 0.1 Å, and stretched to those datasets' lattice, which was relaxed at 800 eV. r²SCAN+rVV10, PBEsol and RPBE gave single points at those structures on the coarse mesh, stretched to each one's own lattice (for r²SCAN+rVV10 only to first order, by the pressure), and take r²SCAN's correction for the mesh and its force constants. Each relaxed its own gases and elements.", "search": "Each potential relaxed the guest from starts all over the crystal and within 2.8 Å of each vacancy, and shook the lowest forms. Forms with a neighbour of another element in the vacancy, and the guest at that neighbour's site, were also sought. r²SCAN screened the unlike low ones by single points, and relaxed the likeliest. A lower form can be missed, and the guest meets no other defect or guest. Twenty random cases were searched again, harder and from another seed but with the same potentials. They gave no lower interstitial, and one trap that was 0.04 eV lower. ", "definitions": "A solution energy is that of putting one guest atom in the crystal, in the lowest form found, and is positive where that costs energy. It's static unless it has the zero-point energies, of the guest and the gas alone. At a vacancy the guest may take the empty site or lie beside it, and the removed atom joins its own pure element (diamond; body-centred cubic Mo), so those energies are lower in a crystal that is poor in that element, and the sites are not for one equilibrium. A binding energy is that gained when an interstitial guest meets a vacancy that is already there. A solubility is the guests per host atom in equilibrium with 1 bar of each named gas, for an ideal gas and guests that don't meet. Above about −2 it only says how far the guest's activity must fall for the solution to be dilute, and any compound that the guest forms with the host would cap it. Values at a temperature count the guest's own harmonic vibrations and its equivalent places, but not the host's vibrations, expansion, melting or changes of phase, which can be worth a decade or two. A relaxation volume is the defect's swelling of the crystal at a fixed shape: the rise in the cell's pressure times its volume, over the bulk modulus for an even scaling of the perfect crystal. A free crystal's can differ much where the crystal is anisotropic or its atoms shift under pressure, and a small one even in sign. The strain energy is roughly what the even swelling would release, and hasn't been taken off.", "known_errors": "We found no sound measurement for this sort of guest and host, so these values are unchecked. In tests, a still finer mesh moved solution and binding energies by up to 0.07 eV (6%) in eight cases, harder datasets at 600 eV by up to 0.04 eV (1%) in six, and a self-consistent density moved five solution energies by up to 0.03 eV (1%). Seventeen metals' vacancies were within 3% of a second program's. The fine mesh's own correction can be 0.6 eV (20 to 60%), so the other methods, which borrow it, aren't wholly independent. The cell's size wasn't tested. Relaxation volumes come from the coarse mesh, and were up to 12% off for five interstitials, and probably about 20% for copper's vacancy, though one doubtful test gave 50%.", "host": {"name": "Mo₂C", "structure": "anti-α-PbO₂ type", "space_group": "Pbcn (60)", "r²SCAN lattice constants, Å": [4.728, 6.056, 5.215], "r²SCAN bulk modulus, under a uniform stretch with no relaxation, GPa": 315, "supercell": "144 sites, about 12 Å or more from their images", "formation energy, eV per atom": {"r²SCAN": -0.17, "r²SCAN+rVV10": -0.17, "PBEsol": -0.2, "RPBE": -0.18}, "r²SCAN mean Bader charges, e": {"Mo": 0.77, "C": -1.54}}, "forms": {"as an interstitial": {"solution energy, eV": {"from α-rhombohedral B": {"static": {"r²SCAN": 0.69, "r²SCAN+rVV10": 0.7, "PBEsol": 0.67, "RPBE": 0.68}}, "from B₂H₆, leaving H₂": {"static": {"r²SCAN": 0.82, "r²SCAN+rVV10": 0.73, "PBEsol": 0.72, "RPBE": 0.81}, "with zero-point energies": {"r²SCAN": 0.5, "r²SCAN+rVV10": 0.41, "PBEsol": 0.41, "RPBE": 0.51}}}, "agreement": "r²SCAN, r²SCAN+rVV10, PBEsol and RPBE put the static solution energy from α-rhombohedral B from 0.67 to 0.70 eV, a spread of 4% of r²SCAN's value.", "log₁₀ of the solubility in this form": {"under B₂H₆ and H₂": {"100 °C": {"r²SCAN": -3.9, "r²SCAN+rVV10": -2.7, "PBEsol": -2.7, "RPBE": -4.0}, "400 °C": {"r²SCAN": -0.1, "r²SCAN+rVV10": 0.5, "PBEsol": 0.5, "RPBE": -0.2}, "800 °C": {"r²SCAN": 1.7, "r²SCAN+rVV10": 2.2, "PBEsol": 2.1, "RPBE": 1.7}}}, "r²SCAN's lowest form": {"form": "The guest lies 2.07 Å from the nearest site, which is one of Mo.", "guest's nearest atoms' distances, Å": {"Mo": [2.15, 2.15, 2.15, 2.15, 2.16, 2.16], "C": [2.48, 2.48]}, "guest's Bader charge, e": -0.84, "guest's Bader volume, Å³": 8.2, "quanta of the guest's vibrations, meV": [78, 81, 82], "relaxation volume, Å³": 6.5, "strain energy of the fixed cell, eV": 0.02, "atoms around the guest (x y z from it, Å)": "Mo 1.23 0.03 -1.77; Mo -1.23 0.03 1.77; Mo 1.23 -1.55 0.86; Mo -1.23 -1.55 -0.86; Mo 1.22 1.54 0.90; Mo -1.22 1.54 -0.90; C 2.48 -0.02 -0.01; C -2.48 -0.02 0.01; C 0.00 3.02 0.00; C 0.01 1.54 2.62; C -0.01 1.54 -2.62; C 0.00 -3.06 0.00"}}, "at the C vacancy": {"lone vacancy's formation energy, eV": {"r²SCAN": 1.02, "r²SCAN+rVV10": 1.03, "PBEsol": 1.08, "RPBE": 0.96}, "solution energy, with the making of the vacancy, eV": {"from α-rhombohedral B": {"static": {"r²SCAN": -0.04, "r²SCAN+rVV10": -0.02, "PBEsol": 0.05, "RPBE": -0.04}}, "from B₂H₆, leaving H₂": {"static": {"r²SCAN": 0.09, "r²SCAN+rVV10": 0.02, "PBEsol": 0.11, "RPBE": 0.1}, "with zero-point energies": {"r²SCAN": -0.23, "r²SCAN+rVV10": -0.3, "PBEsol": -0.2, "RPBE": -0.2}}}, "binding energy, eV": {"static": {"r²SCAN": 1.75, "r²SCAN+rVV10": 1.75, "PBEsol": 1.69, "RPBE": 1.68}, "with zero-point energies": {"r²SCAN": 1.74, "r²SCAN+rVV10": 1.74, "PBEsol": 1.68, "RPBE": 1.67}}, "agreement": "r²SCAN, r²SCAN+rVV10, PBEsol and RPBE put the static binding energy from 1.68 to 1.75 eV, a spread of 4% of r²SCAN's value.", "log₁₀ of the vacancies per host atom that would trap half of the guests": {"100 °C": {"r²SCAN": -24.0, "r²SCAN+rVV10": -23.9, "PBEsol": -23.2, "RPBE": -23.0}, "400 °C": {"r²SCAN": -13.5, "r²SCAN+rVV10": -13.5, "PBEsol": -13.0, "RPBE": -12.9}, "800 °C": {"r²SCAN": -8.6, "r²SCAN+rVV10": -8.6, "PBEsol": -8.3, "RPBE": -8.3}}, "in r²SCAN": {"form": "The guest is on a site of C, 0.01 Å from its centre.", "guest's nearest atoms' distances, Å": {"Mo": [2.13, 2.13, 2.14, 2.14, 2.16, 2.16]}, "guest's Bader charge, e": -1.1, "guest's Bader volume, Å³": 9.0, "quanta of the guest's vibrations, meV": [81, 85, 88], "relaxation volume, Å³": 2.2, "strain energy of the fixed cell, eV": 0.0, "atoms around the guest (x y z from it, Å)": "Mo -1.22 0.02 -1.74; Mo 1.22 0.02 1.74; Mo -1.23 1.48 0.93; Mo 1.23 1.48 -0.93; Mo -1.17 -1.58 0.91; Mo 1.17 -1.58 -0.91; C 0.00 1.48 2.61; C 0.00 1.48 -2.61"}}, "at the Mo vacancy": {"lone vacancy's formation energy, eV": {"r²SCAN": 2.5, "r²SCAN+rVV10": 2.67, "PBEsol": 2.91, "RPBE": 2.43}, "solution energy, with the making of the vacancy, eV": {"from α-rhombohedral B": {"static": {"r²SCAN": 2.35, "r²SCAN+rVV10": 2.46, "PBEsol": 2.63, "RPBE": 2.32}}, "from B₂H₆, leaving H₂": {"static": {"r²SCAN": 2.48, "r²SCAN+rVV10": 2.49, "PBEsol": 2.69, "RPBE": 2.46}, "with zero-point energies": {"r²SCAN": 2.13, "r²SCAN+rVV10": 2.15, "PBEsol": 2.35, "RPBE": 2.13}}}, "binding energy, eV": {"static": {"r²SCAN": 0.85, "r²SCAN+rVV10": 0.91, "PBEsol": 0.94, "RPBE": 0.78}, "with zero-point energies": {"r²SCAN": 0.87, "r²SCAN+rVV10": 0.93, "PBEsol": 0.96, "RPBE": 0.8}}, "agreement": "r²SCAN, r²SCAN+rVV10, PBEsol and RPBE put the static binding energy from 0.78 to 0.94 eV, a spread of 19% of r²SCAN's value.", "log₁₀ of the vacancies per host atom that would trap half of the guests": {"100 °C": {"r²SCAN": -12.3, "r²SCAN+rVV10": -13.1, "PBEsol": -13.6, "RPBE": -11.4}, "400 °C": {"r²SCAN": -7.1, "r²SCAN+rVV10": -7.6, "PBEsol": -7.9, "RPBE": -6.7}, "800 °C": {"r²SCAN": -4.8, "r²SCAN+rVV10": -5.1, "PBEsol": -5.2, "RPBE": -4.5}}, "in r²SCAN": {"form": "The guest lies 1.61 Å from the nearest site, which is one of Mo. Site with no atom of its own within 0.7 Å: Mo (1.6 Å from the guest).", "guest's nearest atoms' distances, Å": {"C": [1.74], "Mo": [2.15, 2.15, 2.24, 2.25]}, "guest's Bader charge, e": -0.19, "guest's Bader volume, Å³": 8.6, "quanta of the guest's vibrations, meV": [41, 78, 80], "relaxation volume, Å³": -1.0, "strain energy of the fixed cell, eV": 0.0, "atoms around the guest (x y z from it, Å)": "C -1.73 0.15 -0.13; Mo -0.79 1.84 0.79; Mo -0.75 0.24 -2.01; Mo 1.61 0.26 1.54; Mo 1.55 -1.27 -1.02; Mo 1.58 1.71 -1.02; C 0.39 -2.79 -0.15; C 2.85 0.21 -0.17; C 0.44 1.77 2.47; C 0.44 3.27 -0.16; C -1.86 -1.28 2.41; C 0.45 1.78 -2.79; Mo -3.04 0.19 1.54; Mo -0.73 0.17 3.34; Mo -0.74 -2.83 -1.88"}}}, "run_times": ["a perfect crystal, relaxed in r²SCAN in VASP, 5 runs (1 to 12 atoms): 68 to 1,461 s each on 32 vCPUs (AMD EPYC, Intel Xeon).", "a perfect crystal, relaxed in PBEsol in VASP, 4 runs (1 to 12 atoms): 40 to 819 s each on 32 vCPUs (AMD EPYC, Intel Xeon).", "a perfect crystal, relaxed in RPBE in VASP, 4 runs (1 to 12 atoms): 35 to 902 s each on 32 vCPUs (AMD EPYC, Intel Xeon).", "a perfect crystal, relaxed in r²SCAN+rVV10 in VASP, 4 runs (1 to 12 atoms): 50 to 835 s each on 32 vCPUs (AMD EPYC, Intel Xeon).", "a reference gas, relaxed in r²SCAN in VASP, with its vibrations, 2 runs (2 to 8 atoms): 197 to 926 s each on 16 vCPUs (AMD EPYC).", "a reference gas, relaxed in PBEsol in VASP, with its vibrations, 2 runs (2 to 8 atoms): 195 to 347 s each on 16 vCPUs (AMD EPYC).", "a reference gas, relaxed in RPBE in VASP, with its vibrations, 2 runs (2 to 8 atoms): 90 to 338 s each on 16 vCPUs (AMD EPYC).", "a reference gas, relaxed in r²SCAN+rVV10 in VASP, with its vibrations, 2 runs (2 to 8 atoms): 550 to 2,376 s each on 16 vCPUs (AMD EPYC).", "single points in r²SCAN and r²SCAN+rVV10 in VASP, with Bader charges by critic2, and r²SCAN's levels on the fine mesh, 12 runs (143 to 145 atoms): 6,615 to 36,934 s each on 32 vCPUs (AMD EPYC, Intel Xeon).", "a PBEsol single point in VASP, on the coarse mesh, 12 runs (143 to 145 atoms): 1,080 to 2,480 s each on 16 vCPUs (AMD EPYC, Intel Xeon).", "a RPBE single point in VASP, on the coarse mesh, 12 runs (143 to 145 atoms): 1,718 to 3,221 s each on 16 vCPUs (AMD EPYC, Intel Xeon).", "a search for forms and paths with the learned potential PET-OMat-S 1.0, which only proposes structures (145 atoms): 1,185 s on 8 vCPUs (AMD EPYC).", "a search for forms and paths with the learned potential PET-MAD-S 1.6, which only proposes structures (145 atoms): 1,201 s on 8 vCPUs (Intel Xeon).", "the choice of the next runs, with any further paths from the learned potential PET-OMat-S 1.0, 6 runs: 2 to 4 s each on 4 vCPUs (AMD EPYC, Intel Xeon).", "a r²SCAN single point in VASP, to screen a proposed structure, 79 runs (143 to 145 atoms): 1,095 to 3,216 s each on 16 vCPUs (AMD EPYC, Intel Xeon).", "a r²SCAN relaxation in VASP, with the guest's force constants, 5 runs (144 to 145 atoms): 2,703 to 5,580 s each on 32 vCPUs (AMD EPYC).", "a r²SCAN search for a saddle in VASP, with the guest's force constants and a descent to its ends, 6 runs (145 atoms): 6,031 to 15,298 s each on 32 vCPUs (AMD EPYC, Intel Xeon).", "PBEsol single points in VASP, with and without spin, 4 runs (144 to 145 atoms): 3,739 to 5,311 s each on 16 vCPUs (AMD EPYC, Intel Xeon).", "a search for single sites' forms with the learned potential PET-MAD-S 1.6, which only proposes structures, 2 runs (143 atoms): 380 to 701 s each on 4 vCPUs (AMD EPYC, Intel Xeon).", "a search for single sites' forms with the learned potential PET-OMat-S 1.0, which only proposes structures, 2 runs (143 atoms): 536 to 617 s each on 4 vCPUs (AMD EPYC).", "a r²SCAN relaxation in VASP, 2 runs (143 atoms): 2,231 to 2,242 s each on 32 vCPUs (AMD EPYC, Intel Xeon).", "a search for the guest's forms at a vacancy with the learned potential PET-OMat-S 1.0, which only proposes structures, 4 runs (144 atoms): 170 to 294 s each on 8 vCPUs (AMD EPYC, Intel Xeon).", "a search for the guest's forms at a vacancy with the learned potential PET-MAD-S 1.6, which only proposes structures, 2 runs (144 atoms): 193 to 199 s each on 8 vCPUs (Intel Xeon)."]}